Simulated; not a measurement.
{"material": "Pmmn RuB₂(001) on Pbca PdSe₂(001)", "family": "metals on semiconductors and insulators", "design": {"substrate": "PdSe2", "film": "RuB2", "fit": 1}, "method": "One abrupt interface between two stoichiometric slabs in vacuum, at 0 K, with the film strained to the substrate. Indices are on the axes of each space group's standard setting. Each crystal was relaxed beforehand in r²SCAN+rVV10 in VASP. The learned potential PET-MAD ranked its faces and endings, and with D3 chose the arrangement, and but for magnetic metals and some other magnets set the film's thinning and inner displacements and each slab's far face, which DFT holds as they are. r²SCAN+rVV10 in our DFT code (PAW, 480 eV, dipole correction) relaxed up to 6 Å on each side of the interface, and the same atoms of each slab alone, for up to three pairs of endings. The values are those of the pair with the highest work of separation less the cost of its two cuts, which is the potential's less what the bare slabs gain in DFT. Band edges are those of the unstrained bulk crystals in HSE06, plus any spin–orbit shift, lined up by the atoms' potentials in each slab's middle, and followed to the interface along any field there. The spin–orbit shifts of PdSe₂ are HSE06's own, on that build. They're how far the whole zone's edges move, against the mean potential, when the coupling is turned on.", "check_against_measurements": {"summary": "The barriers were compared with published measurements on 249 pairs, whatever face was measured and with a pair's two barriers related by its measured gap, and were 0.45 eV off for electrons and 0.53 for holes (root mean square), with the largest misses on wide gaps. Their differences between two substrates under one metal beat predicting none, though for electrons only narrowly without the gaps of over 5 eV, but those between two metals on one substrate didn't: they were 0.44 eV off against 0.38, though 70% of those measured at 0.2 eV or more had the right sign. The works were compared with those of 62 pairs, mostly from liquid drops on ceramics or glass and then raised by 28% (the median by which the solid metals' calculated surface energies exceed their liquids' measured surface tensions), and were 0.76 J/m² too high on average, most of all on nitrides, SiC and diamond, and their differences were worse than predicting none (1.04 against 0.54 J/m²). The dipole is unchecked. Where two metals' barriers were calculated to differ by 0.65 eV or more, the measured difference was typically a third of that, so a ranking of metals is the calculation's, and may not hold in real contacts. The 25 electron barriers that were calculated at 0.6 eV or less, with 1.5 eV or more for holes, were 0.5 eV too low on average. About a fifth of the library was added after this comparison: most of its magnets, ordered alloys and semimetals, every crystal of over 24 atoms, and those with Pr, Nd or a noble gas. Eleven electron barriers with those metals, seven of them Cr's, were then 0.77 eV off, or 0.43 without Cr on BN, which was 2.2 eV too low. Three more were stopped unfinished.", "properties": {"electron barrier": {"bar": "missed, with an error in a change of substrate of 0.63 eV, against a bar of 0.40 and 1.31 for predicting no change", "least_change_taken_as_resolved": "0.65 eV"}, "hole barrier": {"bar": "missed, with an error in a change of substrate of 0.80 eV, against a bar of 0.40 and 1.71 for predicting no change", "least_change_taken_as_resolved": "0.8 eV"}}, "failed": {"a barrier's change between two metals on one substrate": "an error of 0.44 eV, against a bar of 0.40 and 0.38 for predicting no change", "work of separation": "an error in a change of 1.04 J/m², against a bar of 0.45 and 0.54 for predicting no change"}}, "known_limit": "Against measurements of liquid metals on crystals with a gap, this method's works of separation did worse than predicting no change. They are those of ideal, clean faces, and can be many times the measured ones, above all on diamond, SiC and nitrides.", "warnings": ["Nothing tests how far the two crystals would react in time, or whether this interface could be grown. Other faces, endings or oxygen contents can give very different values."], "caution": "Some of these results are doubtful; see the notes after them.", "substrate": {"formula": "PdSe2", "space_group": "Pbca", "lattice_lengths_A": [5.777, 5.901, 7.745], "face": "(001)", "cells_in_the_ending": 1, "outer_planes_before_relaxing": "Se₂, Pd₂ at 0.7 Å, Se₂ at 1.4 Å", "on_the_relaxed_bare_face": "each element's outermost atom lies at a depth of 0.0 Å for Se and 0.8 Å for Pd", "hse06_gap_eV": 0.6, "r2scan_rvv10_gap_without_spin_orbit_coupling_eV": 0.07, "spin_orbit_coupling_included": true, "bare_ionisation_energy_eV": 5.09, "bare_electron_affinity_eV": 4.49}, "film": {"formula": "RuB2", "space_group": "Pmmn", "lattice_lengths_A": [2.861, 4.645, 4.038], "face": "(001)", "cells_in_the_ending": 1, "outer_planes_before_relaxing": "Ru, B₂ at 0.8 Å, B₂ at 2.0 Å, Ru at 2.8 Å", "on_the_relaxed_bare_face": "each element's outermost atom lies at a depth of 0.0 Å for Ru and 0.7 Å for B", "note": "The lattice lengths are the unstrained crystal's, and the bare levels the strained film's.", "bare_work_function_eV": 3.4}, "fit": "8 cells of RuB₂(001) on 3 of PdSe₂(001), with [100] along [100], in 102.3 Å² and 252 atoms; the film is strained by +1.0% and −4.7% in the plane and +0.9% along its normal", "values": {"electron_barrier_eV": 0.17, "hole_barrier_eV": 0.42, "work_of_separation_J_per_m2": 1.71, "shortest_distance_across_A": 2.4, "interface_dipole_eV": -1.26}, "standard_errors": {"electron_barrier_eV": 0.2, "hole_barrier_eV": 0.2, "interface_dipole_eV": 0.2}, "definitions": {"electron_barrier_eV": "The substrate's conduction edge less the Fermi level.", "hole_barrier_eV": "The Fermi level less the substrate's valence edge.", "work_of_separation_J_per_m2": "The energy to part the interface into two relaxed slabs, with the film still strained.", "shortest_distance_across_A": "The shortest distance between an atom of the substrate and one of the film.", "interface_dipole_eV": "How far joining raises the film's levels against the substrate's, from where a common vacuum level puts them.", "standard_errors": "Rough allowances for tied endings, a field in a slab, charge in r²SCAN's bands or a semimetal's gap on the k-mesh. They aren't statistical, and leave out the method's own error."}, "search": ["the learned potential PET-MAD, with D3's dispersion, relaxed 32 placings, and has a work of separation of 1.96 J/m² for this one", "PdSe₂ ends, before relaxing and in one cell of its face, in Se₂, Pd₂ at 0.7 Å, Se₂ at 1.4 Å", "RuB₂ ends, before relaxing and in one cell of its face, in Ru, B₂ at 0.8 Å, B₂ at 2.0 Å, Ru at 2.8 Å"], "other_endings": [], "bonding": "shortest distance across 2.40 Å (Ru–Se, the film's atom first); contacts within 1.17 times their covalent radii and 0.7 Å of both atoms' shortest: Ru–Se 7.8 per nm² at 2.40–2.64 Å, Ru–Pd 5.9 per nm² at 2.84–2.99 Å", "structure": {"cell_A": [[5.777, 0.0, 0.0], [0.0, 17.703, 0.0], [0.0, 0.0, 48.0]], "symbols": "Se Se Pd Pd Se Se Se Se Pd Pd Se Se Se Se Pd Pd Se Se Se Se Pd Pd Se Se Se Se Pd Pd Se Se Se Se Pd Pd Se Se Se Se Pd Pd Se Se Se Se Pd Pd Se Se Se Se Pd Pd Se Se Se Se Pd Pd Se Se Se Se Pd Pd Se Se Se Se Pd Pd Se Se Se Se Pd Pd Se Se Se Se Pd Pd Se Se Se Se Pd Pd Se Se Se Se Pd Pd Se Se Se Se Pd Pd Se Se Se Se Pd Pd Se Se Ru B B B B Ru Ru B B B B Ru Ru B B B B Ru Ru B B B B Ru Ru B B B B Ru Ru B B B B Ru Ru B B B B Ru Ru B B B B Ru Ru B B B B Ru Ru B B B B Ru Ru B B B B Ru Ru B B B B Ru Ru B B B B Ru Ru B B B B Ru Ru B B B B Ru Ru B B B B Ru Ru B B B B Ru Ru B B B B Ru Ru B B B B Ru Ru B B B B Ru Ru B B B B Ru Ru B B B B Ru Ru B B B B Ru Ru B B B B Ru", "substrate_atoms": 108, "positions_from_the_learned_potential_A": [[5.14, 5.23, 7.3], [3.53, 2.28, 7.29], [2.92, 0.04, 8.08], [5.75, 2.99, 8.08], [0.64, 0.72, 8.74], [2.25, 3.67, 8.74], [3.53, 0.69, 11.11], [5.13, 3.64, 11.11], [0.0, 0.0, 11.81], [2.89, 2.95, 11.81], [2.24, 5.2, 12.53], [0.65, 2.25, 12.53], [5.13, 5.2, 14.96], [3.53, 2.25, 14.96], [2.89, 0.0, 15.68], [0.0, 2.95, 15.68], [0.65, 0.7, 16.4], [2.24, 3.65, 16.4], [3.53, 0.7, 18.83], [5.13, 3.65, 18.83], [0.0, 0.0, 19.56], [2.89, 2.95, 19.56], [2.24, 5.2, 20.28], [0.65, 2.25, 20.28], [5.13, 5.2, 22.71], [3.53, 2.25, 22.71], [2.89, 0.0, 23.43], [0.0, 2.95, 23.43], [0.65, 0.7, 24.14], [2.24, 3.64, 24.14], [3.57, 0.77, 26.47], [5.03, 3.58, 26.53], [0.04, 0.05, 27.14], [2.89, 2.89, 27.51], [2.16, 5.19, 27.67], [0.57, 2.35, 28.25], [5.14, 11.13, 7.3], [3.53, 8.18, 7.29], [2.92, 5.94, 8.08], [5.75, 8.89, 8.08], [0.64, 6.62, 8.74], [2.25, 9.57, 8.74], [3.53, 6.59, 11.11], [5.13, 9.54, 11.11], [0.0, 5.9, 11.81], [2.89, 8.85, 11.81], [2.24, 11.1, 12.53], [0.65, 8.15, 12.53], [5.13, 11.1, 14.96], [3.53, 8.15, 14.96], [2.89, 5.9, 15.68], [0.0, 8.85, 15.68], [0.65, 6.6, 16.4], [2.24, 9.55, 16.4], [3.53, 6.6, 18.83], [5.13, 9.55, 18.83], [0.0, 5.9, 19.56], [2.89, 8.85, 19.56], [2.24, 11.1, 20.28], [0.65, 8.15, 20.28], [5.13, 11.1, 22.71], [3.53, 8.15, 22.71], [2.89, 5.9, 23.43], [0.0, 8.85, 23.43], [0.65, 6.59, 24.12], [2.24, 9.55, 24.14], [3.55, 6.66, 26.31], [5.12, 9.62, 26.48], [5.66, 5.84, 27.22], [2.87, 8.9, 27.14], [2.34, 11.21, 28.25], [0.63, 8.11, 27.78], [5.14, 17.03, 7.3], [3.53, 14.08, 7.29], [2.92, 11.84, 8.08], [5.75, 14.79, 8.08], [0.64, 12.52, 8.74], [2.25, 15.47, 8.74], [3.53, 12.49, 11.11], [5.13, 15.44, 11.11], [0.0, 11.8, 11.81], [2.89, 14.75, 11.81], [2.24, 17.0, 12.53], [0.65, 14.05, 12.53], [5.13, 17.0, 14.96], [3.53, 14.05, 14.96], [2.89, 11.8, 15.68], [0.0, 14.75, 15.68], [0.65, 12.5, 16.4], [2.24, 15.45, 16.4], [3.53, 12.5, 18.83], [5.13, 15.45, 18.83], [0.0, 11.8, 19.56], [2.89, 14.75, 19.56], [2.24, 17.0, 20.28], [0.65, 14.05, 20.28], [5.13, 17.0, 22.71], [3.53, 14.05, 22.71], [2.89, 11.8, 23.43], [0.0, 14.75, 23.43], [0.65, 12.49, 24.13], [2.24, 15.45, 24.12], [3.66, 12.43, 26.52], [5.14, 15.51, 26.31], [0.03, 11.75, 27.5], [3.03, 14.69, 27.21], [2.28, 16.96, 27.78], [0.75, 14.05, 27.67], [4.35, 15.82, 40.71], [2.9, 17.2, 39.99], [2.9, 14.43, 39.99], [4.35, 16.72, 38.85], [4.35, 14.91, 38.85], [2.91, 0.33, 37.94], [4.35, 15.82, 36.78], [2.9, 17.14, 35.89], [2.9, 14.49, 35.89], [4.35, 16.7, 34.8], [4.35, 14.93, 34.8], [2.9, 0.33, 33.92], [4.34, 15.81, 32.72], [2.9, 17.13, 31.8], [2.9, 14.5, 31.79], [4.35, 16.65, 30.65], [4.32, 14.98, 30.64], [2.88, 0.36, 29.92], [4.35, 11.39, 40.71], [2.9, 12.78, 39.99], [2.9, 10.01, 39.99], [4.35, 12.3, 38.85], [4.35, 10.48, 38.85], [2.91, 13.6, 37.94], [4.35, 11.39, 36.78], [2.9, 12.72, 35.89], [2.9, 10.07, 35.89], [4.35, 12.28, 34.8], [4.35, 10.5, 34.8], [2.9, 13.61, 33.91], [4.33, 11.39, 32.77], [2.89, 12.7, 31.83], [2.9, 10.07, 31.84], [4.35, 12.23, 30.74], [4.36, 10.55, 30.75], [2.86, 13.53, 29.9], [4.35, 6.96, 40.71], [2.9, 8.35, 39.99], [2.9, 5.58, 39.99], [4.35, 7.87, 38.85], [4.35, 6.06, 38.85], [2.91, 9.18, 37.94], [4.35, 6.97, 36.78], [2.9, 8.29, 35.89], [2.9, 5.64, 35.89], [4.35, 7.85, 34.8], [4.35, 6.08, 34.8], [2.9, 9.17, 33.92], [4.36, 6.96, 32.72], [2.92, 8.27, 31.8], [2.92, 5.65, 31.81], [4.34, 7.8, 30.65], [4.37, 6.13, 30.64], [2.88, 9.25, 29.92], [4.35, 2.54, 40.71], [2.9, 3.92, 39.99], [2.9, 1.15, 39.99], [4.35, 3.45, 38.85], [4.35, 1.63, 38.85], [2.91, 4.75, 37.94], [4.35, 2.54, 36.78], [2.9, 3.86, 35.89], [2.9, 1.21, 35.89], [4.35, 3.43, 34.8], [4.35, 1.65, 34.8], [2.9, 4.76, 33.92], [4.37, 2.54, 32.77], [2.93, 3.87, 31.86], [2.92, 1.22, 31.85], [4.34, 3.38, 30.74], [4.33, 1.7, 30.75], [2.9, 4.72, 29.92], [1.46, 15.82, 40.71], [0.02, 17.2, 39.99], [0.01, 14.43, 39.99], [1.46, 16.72, 38.85], [1.46, 14.91, 38.85], [0.02, 0.33, 37.94], [1.46, 15.82, 36.78], [0.02, 17.14, 35.89], [0.02, 14.49, 35.89], [1.46, 16.7, 34.8], [1.46, 14.93, 34.8], [0.01, 0.32, 33.92], [1.46, 15.81, 32.73], [0.0, 17.12, 31.8], [5.77, 14.5, 31.81], [1.44, 16.65, 30.69], [1.45, 14.98, 30.68], [0.03, 0.4, 29.92], [1.46, 11.39, 40.71], [0.02, 12.78, 39.99], [0.01, 10.01, 39.99], [1.46, 12.3, 38.85], [1.46, 10.48, 38.85], [0.02, 13.6, 37.94], [1.46, 11.39, 36.78], [0.02, 12.72, 35.89], [0.02, 10.07, 35.89], [1.46, 12.28, 34.8], [1.46, 10.5, 34.8], [0.01, 13.61, 33.92], [1.45, 11.39, 32.77], [5.76, 12.72, 31.86], [5.77, 10.07, 31.85], [1.42, 12.23, 30.78], [1.43, 10.55, 30.78], [0.02, 13.57, 29.92], [1.46, 6.96, 40.71], [0.02, 8.35, 39.99], [0.01, 5.58, 39.99], [1.46, 7.87, 38.85], [1.46, 6.06, 38.85], [0.02, 9.18, 37.94], [1.46, 6.97, 36.78], [0.02, 8.29, 35.89], [0.02, 5.64, 35.89], [1.46, 7.85, 34.8], [1.46, 6.08, 34.8], [0.01, 9.18, 33.92], [1.47, 6.96, 32.73], [0.01, 8.28, 31.8], [0.02, 5.65, 31.79], [1.47, 7.8, 30.69], [1.47, 6.13, 30.68], [0.04, 9.21, 29.92], [1.46, 2.54, 40.71], [0.02, 3.92, 39.99], [0.01, 1.15, 39.99], [1.46, 3.45, 38.85], [1.46, 1.63, 38.85], [0.02, 4.75, 37.94], [1.46, 2.54, 36.78], [0.02, 3.86, 35.89], [0.02, 1.21, 35.89], [1.46, 3.43, 34.8], [1.46, 1.65, 34.8], [0.01, 4.76, 33.91], [1.47, 2.54, 32.77], [0.02, 3.85, 31.83], [0.02, 1.22, 31.84], [1.49, 3.38, 30.78], [1.48, 1.7, 30.78], [0.05, 4.68, 29.9]], "relaxed_positions_A": [[5.14, 5.23, 7.3], [3.53, 2.28, 7.29], [2.92, 0.04, 8.08], [5.75, 2.99, 8.08], [0.64, 0.72, 8.74], [2.25, 3.67, 8.74], [3.53, 0.69, 11.11], [5.13, 3.64, 11.11], [0.0, 0.0, 11.81], [2.89, 2.95, 11.81], [2.24, 5.2, 12.53], [0.65, 2.25, 12.53], [5.13, 5.2, 14.96], [3.53, 2.25, 14.96], [2.89, 0.0, 15.68], [0.0, 2.95, 15.68], [0.65, 0.7, 16.4], [2.24, 3.65, 16.4], [3.53, 0.7, 18.83], [5.13, 3.65, 18.83], [0.0, 0.0, 19.56], [2.89, 2.95, 19.56], [2.24, 5.2, 20.28], [0.65, 2.25, 20.28], [5.13, 5.2, 22.71], [3.53, 2.25, 22.71], [2.89, 0.0, 23.43], [0.0, 2.95, 23.43], [0.64, 0.69, 24.18], [2.24, 3.64, 24.14], [3.53, 0.76, 26.49], [5.07, 3.51, 26.5], [-0.01, -0.04, 27.06], [2.9, 2.87, 27.57], [2.26, 5.22, 27.64], [0.61, 2.53, 28.46], [5.14, 11.13, 7.3], [3.53, 8.18, 7.29], [2.92, 5.94, 8.08], [5.75, 8.89, 8.08], [0.64, 6.62, 8.74], [2.25, 9.57, 8.74], [3.53, 6.59, 11.11], [5.13, 9.54, 11.11], [0.0, 5.9, 11.81], [2.89, 8.85, 11.81], [2.24, 11.1, 12.53], [0.65, 8.15, 12.53], [5.13, 11.1, 14.96], [3.53, 8.15, 14.96], [2.89, 5.9, 15.68], [0.0, 8.85, 15.68], [0.65, 6.6, 16.4], [2.24, 9.55, 16.4], [3.53, 6.6, 18.83], [5.13, 9.55, 18.83], [0.0, 5.9, 19.56], [2.89, 8.85, 19.56], [2.24, 11.1, 20.28], [0.65, 8.15, 20.28], [5.13, 11.1, 22.71], [3.53, 8.15, 22.71], [2.89, 5.9, 23.43], [0.0, 8.85, 23.43], [0.65, 6.6, 24.13], [2.25, 9.54, 24.18], [3.64, 6.6, 26.17], [5.16, 9.62, 26.49], [5.74, 5.8, 27.1], [2.91, 8.81, 27.06], [2.3, 11.38, 28.47], [0.69, 8.07, 27.78], [5.14, 17.03, 7.3], [3.53, 14.08, 7.29], [2.92, 11.84, 8.08], [5.75, 14.79, 8.08], [0.64, 12.52, 8.74], [2.25, 15.47, 8.74], [3.53, 12.49, 11.11], [5.13, 15.44, 11.11], [0.0, 11.8, 11.81], [2.89, 14.75, 11.81], [2.24, 17.0, 12.53], [0.65, 14.05, 12.53], [5.13, 17.0, 14.96], [3.53, 14.05, 14.96], [2.89, 11.8, 15.68], [0.0, 14.75, 15.68], [0.65, 12.5, 16.4], [2.24, 15.45, 16.4], [3.53, 12.5, 18.83], [5.13, 15.45, 18.83], [0.0, 11.8, 19.56], [2.89, 14.75, 19.56], [2.24, 17.0, 20.28], [0.65, 14.05, 20.28], [5.13, 17.0, 22.71], [3.53, 14.05, 22.71], [2.89, 11.8, 23.43], [0.0, 14.75, 23.43], [0.65, 12.49, 24.14], [2.24, 15.46, 24.13], [3.62, 12.36, 26.5], [5.04, 15.45, 26.17], [0.01, 11.72, 27.58], [2.94, 14.66, 27.1], [2.22, 16.93, 27.78], [0.65, 14.07, 27.63], [4.35, 15.83, 40.69], [2.9, 17.21, 39.98], [2.9, 14.44, 39.97], [4.35, 16.73, 38.84], [4.35, 14.92, 38.84], [2.9, 0.34, 37.92], [4.35, 15.83, 36.76], [2.9, 17.15, 35.87], [2.9, 14.5, 35.88], [4.35, 16.71, 34.78], [4.35, 14.94, 34.78], [2.9, 0.34, 33.89], [4.34, 15.83, 32.7], [2.91, 17.14, 31.76], [2.9, 14.52, 31.77], [4.37, 16.65, 30.57], [4.3, 14.98, 30.6], [2.9, 0.38, 29.87], [4.35, 11.4, 40.69], [2.9, 12.79, 39.98], [2.9, 10.02, 39.97], [4.35, 12.31, 38.84], [4.35, 10.5, 38.84], [2.9, 13.61, 37.92], [4.35, 11.4, 36.76], [2.9, 12.73, 35.87], [2.9, 10.08, 35.88], [4.35, 12.29, 34.78], [4.35, 10.52, 34.78], [2.9, 13.62, 33.89], [4.33, 11.4, 32.75], [2.9, 12.73, 31.82], [2.9, 10.07, 31.82], [4.35, 12.23, 30.71], [4.36, 10.55, 30.71], [2.85, 13.54, 29.88], [4.35, 6.98, 40.69], [2.9, 8.36, 39.98], [2.9, 5.59, 39.97], [4.35, 7.88, 38.84], [4.35, 6.07, 38.84], [2.9, 9.19, 37.92], [4.35, 6.98, 36.76], [2.9, 8.3, 35.87], [2.9, 5.65, 35.88], [4.35, 7.86, 34.78], [4.35, 6.09, 34.78], [2.9, 9.19, 33.89], [4.35, 6.98, 32.7], [2.91, 8.29, 31.76], [2.92, 5.66, 31.78], [4.32, 7.79, 30.57], [4.39, 6.13, 30.6], [2.87, 9.25, 29.86], [4.35, 2.55, 40.69], [2.9, 3.94, 39.98], [2.9, 1.17, 39.97], [4.35, 3.46, 38.84], [4.35, 1.64, 38.84], [2.9, 4.76, 37.92], [4.35, 2.55, 36.76], [2.9, 3.88, 35.87], [2.9, 1.23, 35.88], [4.35, 3.44, 34.78], [4.35, 1.66, 34.78], [2.9, 4.76, 33.89], [4.37, 2.55, 32.75], [2.94, 3.88, 31.85], [2.93, 1.22, 31.84], [4.34, 3.38, 30.71], [4.33, 1.7, 30.71], [2.91, 4.71, 29.89], [1.46, 15.83, 40.69], [0.01, 17.21, 39.98], [0.01, 14.44, 39.97], [1.46, 16.73, 38.84], [1.46, 14.92, 38.84], [0.02, 0.34, 37.92], [1.46, 15.83, 36.76], [0.01, 17.15, 35.87], [0.01, 14.5, 35.88], [1.46, 16.71, 34.78], [1.46, 14.94, 34.78], [0.01, 0.34, 33.89], [1.45, 15.83, 32.7], [0.0, 17.14, 31.76], [5.77, 14.51, 31.78], [1.44, 16.65, 30.63], [1.44, 14.99, 30.64], [0.04, 0.4, 29.86], [1.46, 11.4, 40.69], [0.01, 12.79, 39.98], [0.01, 10.02, 39.97], [1.46, 12.31, 38.84], [1.46, 10.5, 38.84], [0.02, 13.61, 37.92], [1.46, 11.4, 36.76], [0.01, 12.73, 35.87], [0.01, 10.08, 35.88], [1.46, 12.29, 34.78], [1.46, 10.52, 34.78], [0.01, 13.62, 33.89], [1.45, 11.4, 32.74], [5.75, 12.73, 31.85], [5.76, 10.07, 31.84], [1.42, 12.24, 30.76], [1.43, 10.54, 30.75], [0.0, 13.56, 29.89], [1.46, 6.98, 40.69], [0.01, 8.36, 39.98], [0.01, 5.59, 39.97], [1.46, 7.88, 38.84], [1.46, 6.07, 38.84], [0.02, 9.19, 37.92], [1.46, 6.98, 36.76], [0.01, 8.3, 35.87], [0.01, 5.65, 35.88], [1.46, 7.86, 34.78], [1.46, 6.09, 34.78], [0.01, 9.19, 33.89], [1.46, 6.98, 32.7], [0.01, 8.29, 31.76], [0.02, 5.67, 31.77], [1.47, 7.8, 30.63], [1.47, 6.14, 30.64], [0.02, 9.23, 29.88], [1.46, 2.55, 40.69], [0.01, 3.94, 39.98], [0.01, 1.17, 39.97], [1.46, 3.46, 38.84], [1.46, 1.64, 38.84], [0.02, 4.76, 37.92], [1.46, 2.55, 36.76], [0.01, 3.88, 35.87], [0.01, 1.23, 35.88], [1.46, 3.44, 34.78], [1.46, 1.66, 34.78], [0.01, 4.76, 33.89], [1.47, 2.55, 32.74], [0.02, 3.88, 31.82], [0.01, 1.22, 31.82], [1.49, 3.39, 30.76], [1.49, 1.69, 30.75], [0.07, 4.69, 29.88]], "largest_force_eV_per_A": 0.079}, "notes_on_the_results": {"warnings": ["The Fermi level has reached r²SCAN's own valence band, whose carriers hold it back, so the barriers are less sure. The edges are read just behind the relaxed atoms.", "The comparison with measurements had no search of the whole zone, and took every spin–orbit shift from r²SCAN, so it doesn't test how the edges of PdSe₂ are found here."]}, "run_times": ["structure search with the learned potential PET-MAD and D3 (252 atoms): 349 s on 16 vCPUs (Intel Xeon).", "r²SCAN+rVV10 potentials and edges of a bulk crystal in our DFT code (12 atoms): 7 s on 16 vCPUs (AMD EPYC).", "HSE06 band edges of a bulk crystal in our DFT code (12 atoms): 19 s on 16 vCPUs (AMD EPYC).", "r²SCAN+rVV10 relaxation of a slab in our DFT code, 3 runs (108 to 252 atoms): 126 to 2,318 s each on 16 vCPUs (AMD EPYC, Intel Xeon).", "r²SCAN+rVV10 single point of a slab in our DFT code (252 atoms): 431 s on 60 vCPUs (Intel Xeon).", "r²SCAN+rVV10 single point of a slab in our DFT code, 2 runs (108 to 144 atoms): 74 to 293 s each on 16 vCPUs (AMD EPYC).", "HSE06 band edges of PdSe₂, at listed points and over the zone, in our DFT code (12 atoms): 21 s on 16 vCPUs (AMD EPYC).", "HSE06 band edges of PdSe₂ over the zone, without and with spin–orbit coupling, each started from r²SCAN, in our DFT code (12 atoms): 339 s on 16 vCPUs (Intel Xeon)."]}